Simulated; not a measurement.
{"formula": "Ba2YRuO6", "space_group": "Fm-3m", "property": "orbital make-up of the electronic states", "method": {"name": "r²SCAN, with Löwdin's projections of the states", "program": "our DFT code", "known_error": "In our tests on 61 crystals, our DFT code and VASP agreed within 0.05 eV on a centre and 1 point on a share nine times in ten, but another choice of orbitals often changes a share by 10 to 60% of itself, and typically moves a centre by 0.1 eV, or by 0.3 for an early metal's d and 0.7 for a metal's p."}, "notes": ["Our DFT code projects the states on free atoms' orbitals, made orthogonal by Löwdin's method, and our own script averages over energy, so counts and shares are approximate.", "A shell's centre is the mean energy of the middle 80% of its filled states, over all its element's atoms, and its marks are the means around their 10% and 90% points. Its count includes its share of the bonds, so a formally empty shell has one too.", "What a shell has below the lowest energy that is counted, as in the 2s bands of N, O and F, is left out, so its count can be short.", "Energies are from the valence-band top, and states are counted down to −12 eV, or −17 for Ba 5p. A shell may have gaps between its marks, so its centre is a mean and needn't be a level. Weight in a distant band can pull a mark far out, and the centre too.", "The shares of the highest filled and the lowest empty state are means over any states that are degenerate with them. Those within 0.3 eV can differ, since a flatter band nearby can outweigh that state.", "The rest of the states lies in shells that aren't named, such as most elements' outer s, or in no orbital, as between the atoms. Most metals' empty p shells aren't projected on, so their neighbours' counts and shares take in part of that weight.", "The empty d shell of Ba is projected on for the shares, and not for the counts.", "The d shells of Ba and Y are wide enough to take in part of the neighbours' states, so their weight in the filled states can be too high.", "These states are calculated without spin–orbit coupling, which would split Ba 5p.", "The remaining notes are on the crystal's structure and ground state.", "r²SCAN can choose the wrong magnetic order, or give one to a crystal that really has none."], "caution": "The crystal's structure or ground state is in some doubt; see the notes after the results.", "values": {"filled_shells": {"Ba 5p": {"electrons_per_atom": 5.9, "centre_eV": -11.38, "lower_mark_eV": -11.6, "upper_mark_eV": -10.6}, "Y 4d": {"electrons_per_atom": 1.4, "centre_eV": -3.22, "lower_mark_eV": -7.3, "upper_mark_eV": -1.4}, "Ru 4d": {"electrons_per_atom": 5.5, "centre_eV": -4.22, "lower_mark_eV": -5.6, "upper_mark_eV": -0.4}, "O 2p": {"electrons_per_atom": 5.0, "centre_eV": -2.55, "lower_mark_eV": -5.0, "upper_mark_eV": -1.0}}, "shares_within_0.3_eV_of_the_valence_band_top_percent": {"O 2p": 55, "Ru 4d": 38, "Ba 5d": 3, "Y 4d": 1, "the rest": 3}, "shares_within_0.3_eV_of_the_conduction_band_bottom_percent": {"Ru 4d": 63, "O 2p": 20, "Y 4d": 11, "Ba 5d": 4, "the rest": 2}, "shares_of_the_highest_filled_state_percent": {"O 2p": 57, "Ru 4d": 38, "Ba 5d": 3, "the rest": 2}, "shares_of_the_lowest_empty_state_percent": {"Ru 4d": 65, "O 2p": 14, "Y 4d": 14, "Ba 5d": 5, "the rest": 2}}, "structure": {"cell": {"a": 8.349}, "sites": [["Ba", "8c", 0.25, 0.25, 0.25], ["Y", "4a", 0, 0, 0], ["Ru", "4b", 0.5, 0.5, 0.5], ["O", "24e", 0.2658, 0, 0]], "relaxed_in": "r²SCAN", "starting_structure": "a guess, made by putting other elements into a known structure and scaling its cell"}, "ground_state": {"method": "r²SCAN", "program": "our DFT code", "energy_above_hull_meV_per_atom": 0, "magnetic_order": "antiferromagnetic"}, "notes_on_the_results": {"notes": ["The highest energy at which Ba 5p holds most of the states is −11.15 eV, and the next band begins 5.20 eV above that.", "The remaining notes are on the crystal's structure and ground state.", "The crystal's relaxation began in space group P2_1/c with 20 atoms in the primitive cell, and ended within 0.03 Å of the higher symmetry of space group Fm-3m.", "Without a U, the gap in r²SCAN of a compound with moments on an open d shell can be several times too narrow.", "The ground state leaves out spin–orbit coupling, which is strong on Ru, and can change or remove the moments, and with them the order and any gap."]}, "run_times": {"this_property": ["Our DFT code, r²SCAN single point with density of states, 2 runs (20 atoms, 100 k-points, 700-point k-mesh for the density of states, spin-polarised): 48 to 52 s each on 16 vCPUs (AMD EPYC).", "Of these, the runs added for the analysis of the shells (methods run: r²SCAN) used 13 vCPU-minutes.", "Of these, the runs added for the analysis of the band edges (methods run: r²SCAN) used 14 vCPU-minutes.", "A calculation may also rest on runs that weren't added for it."]}}